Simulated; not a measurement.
{"film": "amorphous In–Ga oxide (In:Ga = 1:1)", "defect": "one added Cl", "method": "Plane-wave PAW DFT in our DFT code, at the one k-point (¼, ¼, ¼) and at the film's own fixed lattice. r²SCAN found the structures, with the middle of a smooth cutoff at 330 eV in the searches and then at 540 eV. HSE06, DD-PBE0 and HISS are single points at those structures, at 510 eV. DD-PBE0 has 1/ε∞ = 0.275 of exact exchange, by the film's calculated ε∞, and HISS is a double range-separated hybrid. An even number of electrons was relaxed without spin, and then tested for a lower magnetic state in r²SCAN, but not in the hybrids. \"HSE06, relaxed\" is no single point, but has each structure converged again in HSE06. At each charge DFT relaxed starting structures about the site. Where a first round of those gave a form of the wanted sort, with an even number of electrons, a learned potential proposed more. The lowest form of that sort was taken, which needn't be the lowest in the cell. Where hops were searched, it then settled, step by step, into any lower minimum that it reaches with its charge kept, either over less than 0.2 eV or, if that minimum is no hop away, by a way no higher than its lowest hop. The film wasn't annealed about it. Only the ion Cl⁻ was searched, between the film's atoms or in the place of an O that it pushes out. The first starts lay within about 3.5 Å of the chosen O, and were followed wherever they relaxed to. A hop moves the defect by over 1.5 Å, or changes which anions are bonded to each other. It keeps its charge all the way, and in r²SCAN has a barrier back of at least 0.15 eV. Ways on which the charge leaves for a band weren't aimed at, and don't count. A move of under 2.5 Å counts only if the ion both loses a metal and gains one. Changing places with an O was hardly searched. A hop may only cross the void that it's in, and leaving that can take several times as much, so the lowest doesn't show how mobile it is. A hop's barrier is r²SCAN's highest saddle over the start, with no zero-point energy or correction for images. Where it has several, those within 0.1 eV of that one were tested too, and some lower ones, as where its prefactor is large. Its rate adds the waiting time over any of them that lengthens the wait by a quarter or more in some method. An untested one may still be the slowest. A rate is along that one way, and counts no time in any minimum but the start. A hop's end may fall further. A single hop may be undone, so these aren't the activation energies of diffusion. Rates are from harmonic transition-state theory with quantum modes and no thermal expansion, times Skodje and Truhlar's tunnelling factor for a parabolic barrier. A prefactor is one saddle's rate divided by exp(−barrier/kT), so it includes the zero-point energy, which the barrier leaves out. Every method's rate has r²SCAN's prefactor, in which any other mode within 15 cm⁻¹ of zero counts as 15. A hop is a site's lowest of its sort in r²SCAN, even where the defect would sooner ionise. A site has no value where none of that sort was converged, and may have none where its search suggests a lower one, so those that have one needn't be typical. Nor has it one in a method in which the hop is shallow, with a filled level at its start or a counted saddle over the conduction edge or within 0.3 eV of it. Of a site's hops that end with the same sort of bonds among anions, only the lowest counts, and none does where a lower way was left unjoined. Two sites that lead to one form and hop count once. Each quantity is over the sites that have it in all the methods shown, if there are at least four, and a method that lacks over a fifth of its sites isn't shown. Any groups are by the metals about the defect's anion at the start.", "film's_making": "The film is modelled by 8 cubic, periodic and stoichiometric cells of 180 atoms, with no surface and no hydrogen of their own. A learned potential cooled each from a melt, at 10 K/ps from 1,900 to 700 K, at no pressure. r²SCAN relaxed the cells to zero pressure, though a cube keeps a shear stress of about 1 GPa, and aged them: it put a vacancy (neutral, and +2) or a proton at each O, or a hydride beside each metal atom, relaxed, undid that and relaxed again, and kept any form that was over 0.04 eV lower with no O–O or metal–metal bond. A wider search can still find lower ones. A sputtered or ALD film isn't made so, and its structure may differ.", "known_errors": {"hops": "At 14 sites of seven such defects in two compositions, r²SCAN's search was repeated with about twice the starts and paths. Two, of F and Cl in an O's place, found lower starts and hadn't ended. Of the others' 14 lowest barriers, eight stayed within 0.05 eV, and six fell, by 3 to 23%, so a lower hop is often missed. Converged again in cells four times as large, in r²SCAN at the lower cutoff, 13 barriers moved by 0.06 eV (root mean square; 4% of their mean), and one of them by about 20%. Another, which moves 26 atoms, didn't converge there. At the same structures, 94 r²SCAN barriers, none of them O₂'s, differed in VASP by 0.05 eV (root mean square; 4% of their mean), and the oxide ion's by 9%. Against the RPA at the same structures, 131 barriers of F, Cl, N₂ and the oxide ion differed by 8% in r²SCAN, 4% in HSE06, 5% in DD-PBE0 and 14% in HISS (root mean squares, over their mean of 1.3 eV). These defects' prefactors weren't tested, and nor was the harmonic approximation."}, "lab_check": {"hops": "We know of no measured barrier or rate that is surely this defect's, so these values are unchecked."}, "density_g/cm³": 6.02, "sites": "8 in 8 cells, each an O that was chosen at random, apart from its cell's others", "sites_at_which_a_hop_was_found,_by_charge": {"−1": 8}, "the barrier of the lowest hop found at charge −1 (Cl moves to another place), in eV": {"sites": 8, "mean": {"r²SCAN": 1.43, "HSE06": 1.46, "DD-PBE0": 1.49, "HISS": 1.61}, "standard_deviation": {"r²SCAN": 0.68, "HSE06": 0.65, "DD-PBE0": 0.65, "HISS": 0.64}, "least": {"r²SCAN": 0.31, "HSE06": 0.42, "DD-PBE0": 0.44, "HISS": 0.56}, "most": {"r²SCAN": 2.55, "HSE06": 2.61, "DD-PBE0": 2.63, "HISS": 2.78}}, "log10 of the rate per second of the lowest hop found at charge −1 (Cl moves to another place), at 100 °C": {"sites": 8, "mean": {"r²SCAN": -6.0, "HSE06": -6.4, "DD-PBE0": -6.7, "HISS": -8.4}, "standard_deviation": {"r²SCAN": 9.1, "HSE06": 8.6, "DD-PBE0": 8.6, "HISS": 8.4}}, "log10 of the rate per second of the lowest hop found at charge −1 (Cl moves to another place), at 250 °C": {"sites": 8, "mean": {"r²SCAN": -0.5, "HSE06": -0.8, "DD-PBE0": -1.0, "HISS": -2.2}, "standard_deviation": {"r²SCAN": 6.4, "HSE06": 6.1, "DD-PBE0": 6.0, "HISS": 5.9}}, "log10 of the rate per second of the lowest hop found at charge −1 (Cl moves to another place), at 400 °C": {"sites": 8, "mean": {"r²SCAN": 2.5, "HSE06": 2.3, "DD-PBE0": 2.2, "HISS": 1.3}, "standard_deviation": {"r²SCAN": 5.0, "HSE06": 4.7, "DD-PBE0": 4.6, "HISS": 4.5}}}